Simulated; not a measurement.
{"formula": "Fr3TiTe3", "space_group": "C2/m", "property": "a calculation that gave no result", "of": {"calculation": "a fit to the energies of spin orders", "settings": {"transition": "Néel"}}, "method": {"name": "a fit to the energies of spin orders, for the crystal as relaxed in r²SCAN+rVV10", "program": "The DFT code for the ground state"}, "notes": ["The remaining notes are on the crystal's structure and ground state.", "Nearly all the compounds of Fr from which the hull is built are copies of like elements' compounds, so a missing competing phase is likelier than usual.", "Without a U, the gap in r²SCAN+rVV10 of a compound with moments on an open d shell can be several times too narrow.", "r²SCAN+rVV10 can choose the wrong magnetic order, or give one to a crystal that really has none."], "structure": {"cell": {"a": 9.83, "b": 14.213, "c": 9.767, "beta": 107.99}, "sites": [["Fr", "4g", 0, 0.1596, 0], ["Fr", "4h", 0, 0.3018, 0.5], ["Fr", "4i", 0.3875, 0, 0.134], ["Ti", "4i", 0.1337, 0, 0.6378], ["Te", "4i", 0.1424, 0, 0.3651], ["Te", "8j", 0.2307, 0.3499, 0.2234]], "relaxed_in": "r²SCAN+rVV10", "starting_structure": "a guess, made by putting other elements into another crystal's structure, with its cell estimated from like compounds, by learned potentials and a fit to DFT's volumes"}, "ground_state": {"method": "r²SCAN+rVV10", "program": "dft", "energy_above_hull_meV_per_atom": 0, "magnetic_order": "antiferromagnetic"}, "notes_on_the_results": {"notes": ["The calculation in r²SCAN+rVV10 gave no ordering temperature. The couplings were to be fitted to the energies of collinear orders. 10 runs were made, in cells of up to 28 atoms, of which 6 are left out, for moments that changed their sizes or directions. The k-meshes have 18 to 30 points. That leaves too few to fix the couplings, so there are no values. Spins that turn over or change size with their order don't follow a Heisenberg model."]}, "run_times": {"this_calculation": ["r²SCAN+rVV10 single point, 16 runs (spin-polarised): from 72 s (14 atoms, 30 k-points) to 8.9 min (28 atoms, 18 k-points) on 16 vCPUs, summing to 51 min."]}}